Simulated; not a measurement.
{"series": "Adsorption of the monoaminosilanes on Ir(111), with a quarter layer of O in fcc hollows (2×2)", "what_changes": "the amino group", "about": "These values are gathered from the members' own records, and the series may have further members that aren't given here. A pair of members is compared in the methods that have both. The methods disagree on it if two put it in opposite orders, each by more than any stated margin, and it's otherwise too close to tell if one is within that margin. Signs are counted likewise. A percentage is null where the mean size is within the margin. Agreement between methods doesn't show that they're right.", "quantities": [{"quantity": "adsorption energy, in eV", "methods_and_checks": ["Plane-wave PAW DFT, with one adsorbate in a periodic slab's cell. A learned potential proposed the poses, r²SCAN+rVV10 relaxed the best, and the other functionals took its lowest structure, which they relaxed again on metals and left as it was elsewhere, so another form may be lower in them. Each value is for the lowest structure found in which the adsorbate stays whole, counted from the clean slab and the free adsorbate, and is negative for binding. A member that reacted in every start, or in effect in its lowest structure, is missing. Reactions weren't searched for and no barrier was calculated, so a member with no remark on a lower product may be only metastable too. Members can also differ in their cell, as each one's coverage shows, and unlike surfaces in their slab's thickness and in how fully they're ended."], "members": [{"member": "SiH3(NMe2)", "note": "1.0 per nm²; N bonded to the surface's Ir at 2.28 Å; the search also met a lower product of a reaction, at -4.59 eV in r²SCAN+rVV10; its class is unchecked against measurements", "r²SCAN+rVV10": -1.43, "rev-vdW-DF2": -1.18, "vdW-DF2": -0.78}, {"member": "SiH3(NEt2)", "note": "1.0 per nm²; H bonded to the surface's Ir at 1.83 Å; the search also met a lower product of a reaction, at -4.69 eV in r²SCAN+rVV10; its class is unchecked against measurements", "r²SCAN+rVV10": -1.24, "rev-vdW-DF2": -1.04, "vdW-DF2": -0.75}, {"member": "SiH3(NiPr2)", "note": "1.0 per nm²; H partly bonded to the surface's Ir at 2.17 Å; the search also met a lower product of a reaction, at -5.06 eV in r²SCAN+rVV10; its class is unchecked against measurements", "r²SCAN+rVV10": -0.96, "rev-vdW-DF2": -0.76, "vdW-DF2": -0.68}, {"member": "SiH3(NSi2H6)", "note": "1.0 per nm²; N bonded to the surface's Ir at 2.37 Å; the search also met a lower product of a reaction, at -7.02 eV in r²SCAN+rVV10; its class is unchecked against measurements", "r²SCAN+rVV10": -0.83, "rev-vdW-DF2": -0.63, "vdW-DF2": -0.53}], "agreement": {"margin": 0.05, "all methods": {"on_each_member's_sign": {"agree": 4, "disagree": 0}, "on_each_pair's_order": {"agree": 5, "disagree": 0, "too_close_to_tell": 1}}, "rev-vdW-DF2 against r²SCAN+rVV10": {"on_each_member's_sign": {"agree": 4, "disagree": 0}, "on_each_pair's_order": {"agree": 6, "disagree": 0}, "mean_difference": 0.212, "mean_absolute_difference_as_percent_of_the_mean_size": 19.1, "mean_absolute_difference_in_changes_between_members_as_percent_of_their_mean_size": 7.2}, "vdW-DF2 against r²SCAN+rVV10": {"on_each_member's_sign": {"agree": 4, "disagree": 0}, "on_each_pair's_order": {"agree": 5, "disagree": 0, "too_close_to_tell": 1}, "mean_difference": 0.43, "mean_absolute_difference_as_percent_of_the_mean_size": 38.6, "mean_absolute_difference_in_changes_between_members_as_percent_of_their_mean_size": 62.5}}}]}